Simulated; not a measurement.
{"formula": "Sr6Pd5O15", "space_group": "C2", "property": "elastic stiffness", "method": {"name": "r²SCAN, from the stresses under strains of about 1% with the atoms relaxed, at 0 K", "program": "dft", "known_error": "In our tests of r²SCAN on semiconductors and insulators without moments, the bulk modulus was typically 6% from the measured one (167 crystals), and the shear modulus 4%, mostly too high (57)."}, "notes": ["The constants are the independent ones, in Voigt's notation, with x along a and y in the plane of a and b.", "The first three moduli are a polycrystal's, as Hill's means of Reuss's and Voigt's bounds, and they give the sound speeds and the Debye temperature. The hydrostatic bulk modulus is a single crystal's, in the limit of zero pressure. The minimum conductivity is Cahill's estimate of what vibrations alone would carry in the same solid fully disordered, at high temperature, and isn't the crystal's.", "An elastically stable crystal can still have unstable vibrations.", "The remaining notes are on the crystal's structure and ground state.", "In our tests on compounds of Rh, Ir, Pd, Pt or Au with oxygen or a halogen, the gap in r²SCAN was typically 30 to 50% narrower than HSE06's, which may itself be too wide."], "values": {"bulk_modulus_GPa": 98.6, "shear_modulus_GPa": 36.7, "young_modulus_GPa": 98.0, "poisson_ratio": 0.33, "elastically_stable": true, "elastic_constants_GPa": {"C11": 185, "C12": 58.7, "C13": 92.8, "C22": 140, "C23": 71.2, "C33": 135, "C44": 47.1, "C55": 58.3, "C66": 20.2, "C15": -25.6, "C25": -7.7, "C35": -1.3, "C46": 8.4}, "density_g_per_cm3": 5.99, "hydrostatic_bulk_modulus_GPa": 96.6, "bulk_modulus_bounds_GPa": [96.6, 101], "shear_modulus_bounds_GPa": [32.5, 41.0], "universal_anisotropy_index": 1.3, "bulk_over_shear_modulus": 2.69, "young_moduli_along_x_y_z_GPa": [111, 101, 71.8], "linear_compressibilities_along_x_y_z_per_TPa": [2.58, 4.5, 3.28], "longitudinal_sound_speed_km_per_s": 4.96, "transverse_sound_speed_km_per_s": 2.48, "mean_sound_speed_km_per_s": 2.78, "debye_temperature_K": 345, "minimum_lattice_thermal_conductivity_W_per_m_K": 0.96}, "structure": {"cell": {"a": 10.645, "b": 9.627, "c": 7.097, "beta": 98.26}, "sites": [["Sr", "2a", 0, 0, 0], ["Sr", "2b", 0, 0.8209, 0.5], ["Sr", "4c", 0.1719, 0.3314, 0.8392], ["Sr", "4c", 0.1874, 0.4801, 0.3458], ["Pd", "2a", 0, 0.5992, 0], ["Pd", "4c", 0.0963, 0.1616, 0.403], ["Pd", "4c", 0.2065, 0.6687, 0.7898], ["O", "2b", 0, 0.3206, 0.5], ["O", "4c", 0.0328, 0.5903, 0.7254], ["O", "4c", 0.0791, 0.0869, 0.6609], ["O", "4c", 0.1119, 0.2435, 0.1483], ["O", "4c", 0.1395, 0.8477, 0.8505], ["O", "4c", 0.1875, 0.9988, 0.3027], ["O", "4c", 0.1918, 0.5991, 0.0462], ["O", "4c", 0.2275, 0.7345, 0.5205]], "relaxed_in": "r²SCAN", "starting_structure": "a guess, made by putting other elements into another crystal's structure, and relaxing or resizing it with learned potentials"}, "ground_state": {"method": "r²SCAN", "program": "dft", "energy_above_hull_meV_per_atom": 10, "magnetic_order": "none"}, "run_times": {"this_property": ["r²SCAN relaxation in a fixed cell for the elastic constants, 9 runs (26 atoms, 54 k-points): from 28 s (3 steps) to 63 s (7 steps) on 16 vCPUs (AMD EPYC), summing to 6.1 min."]}}